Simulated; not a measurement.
{"formula": "InSiTe", "space_group": "R-3m", "property": "Seebeck coefficient against doping and temperature", "of": {"carriers": "electrons"}, "method": {"name": "Boltzmann equation at a constant relaxation time, on HSE06's bands with spin–orbit coupling, as our own script fitted them to its levels and r²SCAN's", "program": "The DFT code and BoltzTraP2 26.3.1", "known_error": "In our tests on 16 doped crystals with gaps under 1 eV in r²SCAN, it missed 66 measured coefficients by 20 μV/K in the median, and nine in ten by under 70. Our checks add no k-points between the lines that a note describes, so a value can occasionally be off by several times what they show, above all where many bands cross near an edge, as in a supercell."}, "notes": ["Each mass is that of one parabolic band with as many electrons and the same conductivity or Seebeck coefficient. Those are of the electrons alone, and count the undoped crystal's own among them.", "While one sign of carrier conducts, the coefficient depends on how the relaxation time changes with energy, and not on its length. The second set of values has scattering in proportion to the density of states, which in doped crystals missed measurements by more, nearly always falling short, and sometimes had the wrong sign.", "Doping only moves the Fermi level in the static crystal's bands, which is crude at 10²¹ per cm³. Phonon drag and polarons are left out, and whether the crystal can be so doped or so heated isn't calculated.", "The remaining notes are on the crystal's structure and ground state.", "Without spin–orbit coupling, a narrow gap in r²SCAN+rVV10 of a compound of Sb, Te, Hg or Tl can be too wide as well as too narrow.", "With spin–orbit coupling a gap in r²SCAN+rVV10 is usually too narrow, so it needn't be nearer the real one than the gap without."], "caution": "Some of these results are doubtful; see the notes after them.", "structure": {"cell": {"a": 4.104, "c": 36.788}, "sites": [["In", "6c", 0, 0, 0.2463], ["Si", "6c", 0, 0, 0.1761], ["Te", "6c", 0, 0, 0.3799]], "relaxed_in": "r²SCAN+rVV10", "starting_structure": "a guess, made by putting other elements into a structure that a learned potential had relaxed, and scaling its cell"}, "values": {"net_doping_per_cm3": [1e+18, 1e+19, 1e+20, 1e+21], "seebeck_coefficient_microvolt_per_K": {"300 K": [-355, -170, -92, -31], "600 K": [null, -300, -168, -65], "900 K": [null, null, -230, -98]}, "seebeck_coefficient_with_scattering_by_density_of_states_microvolt_per_K": {"300 K": [-300, -133, 38, -16], "600 K": [null, null, -30, -21], "900 K": [null, null, null, -24]}, "seebeck_coefficient_by_axis_microvolt_per_K": {"a": {"300 K": [-356, -170, -90, -31], "600 K": [null, -298, -167, -64], "900 K": [null, null, -228, -96]}, "c": {"300 K": [-282, null, -181, -50], "600 K": [null, null, -227, null], "900 K": [null, null, null, null]}}, "conductivity_over_relaxation_time_1e18_per_ohm_m_s": {"300 K": [0.17, 1.7, 12, 79], "600 K": [null, 1.4, 11, 75], "900 K": [null, null, 9.7, 71]}, "conductivity_over_relaxation_time_by_axis_1e18_per_ohm_m_s": {"a": {"300 K": [0.26, 2.5, 18, 120], "600 K": [null, 2.0, 16, 110], "900 K": [null, null, 14, 100]}, "c": {"300 K": [0.0053, null, 0.74, 4.4], "600 K": [null, 0.05, 0.67, 5.8], "900 K": [null, null, null, null]}}, "undoped_seebeck_coefficient_microvolt_per_K": {"600 K": null, "900 K": null}, "undoped_seebeck_coefficient_with_scattering_by_density_of_states_microvolt_per_K": {"600 K": null, "900 K": null}, "undoped_seebeck_coefficient_by_axis_microvolt_per_K": {"a": {"600 K": null, "900 K": null}, "c": {"600 K": null, "900 K": null}}, "undoped_conductivity_over_relaxation_time_1e18_per_ohm_m_s": {"600 K": null, "900 K": null}, "undoped_conductivity_over_relaxation_time_by_axis_1e18_per_ohm_m_s": {"a": {"600 K": null, "900 K": null}, "c": {"600 K": null, "900 K": null}}, "undoped_carriers_of_each_sign_per_cm3": {"600 K": 9700000000000000.0, "900 K": 2.9e+17}, "fermi_level_above_the_conduction_band_bottom_eV": {"300 K": [-0.03, 0.04, 0.18, 0.4], "600 K": [-0.14, -0.02, 0.14, 0.39], "900 K": [-0.29, -0.12, 0.08, 0.37]}, "conductivity_mass_in_electron_masses": {"300 K": [0.16, 0.17, 0.23, 0.36], "600 K": [null, 0.21, 0.25, 0.38], "900 K": [null, null, 0.29, 0.4]}, "seebeck_mass_in_electron_masses": {"300 K": [0.34, 0.34, 0.7, 1.0], "600 K": [null, 0.51, 0.78, 1.1], "900 K": [null, null, 0.89, 1.2]}, "highest_power_factor_over_relaxation_time_1e10_W_per_m_K2_s": {"300 K": 16, "600 K": null, "900 K": null}, "doping_at_that_power_factor_per_cm3": {"300 K": 3e+20, "600 K": null, "900 K": null}, "seebeck_coefficient_at_that_power_factor_microvolt_per_K": {"300 K": -72, "600 K": null, "900 K": null}, "with_a_coefficient_of_at_least_100_microvolt_per_K": {"highest_power_factor_over_relaxation_time_1e10_W_per_m_K2_s": {"300 K": 4.9}, "doping_at_that_power_factor_per_cm3": {"300 K": 1e+19}, "seebeck_coefficient_at_that_power_factor_microvolt_per_K": {"300 K": -142}}, "gap_of_these_bands_eV": 0.78}, "ground_state": {"method": "r²SCAN+rVV10", "program": "dft", "energy_above_hull_meV_per_atom": 100, "magnetic_order": "none"}, "notes_on_the_results": {"notes": ["The bands are r²SCAN's, corrected by a fit to HSE06's own levels at 39 k-points. Near the edges the fit misses a point that is left out of it by about 1 meV, on average.", "The bands have a gap of 0.78 eV, against a gap of 0.50 eV in r²SCAN with spin–orbit coupling.", "The sums count the calculated bands' states within 1.2 eV of the band edges, with BoltzTraP2's limit on the Fermi function's argument (fd._FD_XMAX) set to 60. For the second set, our script finds the mean squared velocity at each energy in bins of 0.005 meV, on up to eight randomly shifted k-meshes.", "BoltzTraP2 interpolated the bands from 1,756 k-points that symmetry leaves distinct, and misses further points near the edges by about 1 meV. The crystal's lattice planes lie up to 12.3 Å apart, so each k-point near a band edge was put on a line of 16 across the zone, at right angles to those planes. As a check, the sums were repeated with lines of half as many, and with a Fourier series that is smoother from one line to the next, each time with other random shifts. That changes the given tables of Seebeck coefficients and conductivities by 4% or less, with a coefficient's size taken as at least 86 μV/K and at most 500. Any that it changes by over 5%, or doesn't give, is null, as is an axis's coefficient wherever its conductivity is. So is any mass or power factor that rests on one, or itself changes by over 10%, or whose best doping isn't settled. The values along an axis are null wherever it conducts under 2% as well as the best, since the fit's errors of a few meV can exceed the bands' own dispersion along it.", "The undoped crystal's own electrons and holes change the coefficient by 10 μV/K or more up to 10¹⁸ per cm³ at 900 K, and the second set's often at heavier doping and lower temperature too. Those values hang on the gap, and on giving electrons and holes the same relaxation time.", "The undoped values hang on the gap, and the coefficient above all on the assumption that electrons and holes have the same relaxation time. At 600 K they hold only for a perfect crystal, since a real one's defects can outnumber so few carriers. At 300 K so few carriers cross the gap that they aren't given.", "The values without an axis are for grains of all orientations side by side. It can conduct under 5% as well along c as it does at best, so the coefficient there is of little use, and a few carriers of the other sign can set it.", "The highest power factor is sought among the dopings of 10¹⁷ to 10²¹ per cm³ that give the coefficient the carriers' own sign, and leave the Fermi level within 0.5 eV of the gap. At 300 K its coefficient is under 100 μV/K in size, so the carriers' own conduction of heat would leave a poor thermoelectric.", "The remaining notes are on the crystal's structure and ground state.", "The crystal's relaxation moved far from the starting structure."]}, "run_times": {"this_property": ["r²SCAN single point, 2 runs (6 atoms): 5 s (256 k-points) and 7 s (64 k-points) on 4 vCPUs (AMD EPYC).", "r²SCAN single point with band energies, 2 runs (6 atoms, 128 k-points): 5 s (bands at 3 k-points) and 8 s (bands at 89 k-points) on 4 vCPUs (AMD EPYC).", "r²SCAN+SOC single point with band energies, 4 runs (6 atoms, 98 k-points): from 10 s (bands at 30 k-points) to 23 s (bands at 114 k-points) on 16 vCPUs (AMD EPYC), summing to 65 s.", "r²SCAN+SOC single point with band energies (6 atoms, 98 k-points, bands at 8 k-points): 12 s on 4 vCPUs (AMD EPYC).", "Gaussian-process model of a hybrid's correction to the bands, 3 runs: 2 s each on 4 vCPUs (AMD EPYC), summing to 6 s.", "HSE06+SOC single point with band energies, 2 runs (6 atoms, 49 k-points, light settings): 80 s (bands at 13 k-points) and 92 s (bands at 18 k-points) on 16 vCPUs (AMD EPYC).", "r²SCAN+SOC single point with band energies, 8 runs (6 atoms, 98 k-points, bands at 182 k-points): 18 to 46 s each on 16 vCPUs (Intel Xeon), summing to 3.9 min.", "BoltzTraP2, band interpolation and Boltzmann transport, 3 runs (6 atoms, 7 bands): from 35 s to 59 s (both of those: 1,756 irreducible k-points) on 4 vCPUs (AMD EPYC), summing to 2.2 min.", "Together these used 2.3 vCPU-hours."]}}